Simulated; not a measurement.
{"material": "amorphous Al₆₀Ta₃₀Si₁₀ oxide", "family": "silicate, aluminate and oxynitride glasses", "design": {"Al": 60, "Mg": 0, "Sr": 0, "La": 0, "Y": 0, "Sc": 0, "Ta": 30, "Ti": 0, "nitrogen": 0}, "nominal_atomic_percent": {"Al": 21.05, "Ta": 10.53, "Si": 3.51, "O": 64.91}, "method": "One small cell of this glass, which a learned potential quenched from the melt. r²SCAN in the DFT code relaxed the atoms without spin, in a cell whose volume the potential had set, and HSE06 was run on the result. A gap lies between a cell's highest filled and lowest empty levels at Γ, so tail and defect states count. The formation energy is from the elements' crystals and O₂ and N₂ molecules, with no correction. The quench is many orders of magnitude faster than any real melt's, and the glass has no hydrogen or pores, so a deposited film may be denser or lighter. This composition may crystallise or unmix when it is really melted.", "check_against_measurements": "None of these values has been checked against measurements.", "atoms_in_the_cell": {"Al": 17, "O": 54, "Si": 3, "Ta": 9}, "shows_crystalline_order": false, "formation_energy_ev_per_atom": -3.048, "r2scan_gap_ev": 4.122, "hse06_gap_ev": 5.287, "relaxation": {"converged": true, "steps": 8, "energy_change_ev": -0.191, "largest_force_left_ev_per_angstrom": 0.02}, "structure_from_the_learned_potential": {"cubic_cell_side_angstrom": 10.353, "positions_angstrom": {"Al": [[2.773, 7.947, 6.922], [0.469, 0.465, 10.081], [6.995, 4.292, 1.103], [4.603, 4.978, 3.379], [9.746, 9.023, 7.704], [0.829, 7.314, 9.233], [5.009, 6.703, 1.408], [2.943, 5.784, 9.602], [5.713, 9.369, 0.966], [5.418, 1.692, 10.103], [3.911, 5.461, 6.54], [8.499, 0.099, 1.912], [6.0, 6.064, 9.015], [10.111, 1.716, 4.419], [6.333, 9.699, 3.876], [0.829, 1.423, 7.107], [3.387, 7.901, 4.054]], "O": [[8.021, 9.88, 7.568], [10.244, 3.429, 4.052], [6.602, 3.019, 6.29], [2.106, 7.192, 0.182], [3.107, 6.271, 7.915], [5.711, 0.578, 7.18], [4.611, 6.127, 10.113], [4.151, 1.48, 5.141], [2.595, 1.186, 7.491], [2.53, 9.096, 5.376], [1.277, 1.166, 5.263], [7.059, 0.512, 4.958], [1.443, 9.561, 0.419], [4.096, 8.608, 1.022], [9.448, 6.239, 3.972], [1.22, 8.215, 7.786], [4.199, 1.993, 0.956], [6.442, 7.728, 1.196], [5.643, 5.329, 7.435], [6.68, 10.296, 2.181], [9.353, 6.172, 1.231], [9.428, 1.583, 6.108], [4.559, 9.383, 3.895], [9.409, 0.775, 3.176], [5.237, 4.944, 5.021], [3.514, 3.76, 6.615], [6.596, 7.971, 6.294], [2.359, 1.216, 2.771], [2.692, 4.126, 10.239], [0.662, 2.935, 8.054], [0.857, 5.565, 9.152], [9.427, 8.171, 6.172], [3.349, 3.858, 2.942], [2.206, 8.436, 2.76], [5.846, 10.33, 9.873], [4.913, 2.565, 8.715], [9.065, 0.941, 0.32], [0.145, 0.227, 8.33], [4.159, 6.657, 2.981], [6.749, 7.687, 8.988], [9.244, 3.511, 10.112], [1.307, 1.945, 0.2], [4.257, 8.672, 7.657], [7.386, 8.264, 3.851], [5.68, 5.039, 1.973], [3.312, 6.811, 5.523], [6.889, 2.599, 0.393], [8.799, 8.879, 1.218], [7.879, 2.013, 8.427], [7.74, 5.458, 5.834], [9.488, 7.876, 9.183], [8.153, 4.025, 2.36], [7.231, 5.45, 10.124], [0.839, 4.08, 1.6]], "Si": [[6.416, 4.611, 6.124], [8.302, 2.221, 9.931], [2.44, 8.531, 1.166]], "Ta": [[0.756, 3.748, 9.695], [8.26, 7.354, 0.338], [2.649, 2.768, 1.592], [6.08, 9.045, 7.727], [9.777, 4.751, 2.79], [7.582, 1.259, 6.607], [2.883, 0.37, 4.408], [4.145, 2.063, 7.079], [8.221, 7.237, 5.158]]}}, "structure_relaxed_by_dft": {"cubic_cell_side_angstrom": 10.353, "positions_angstrom": {"Al": [[2.765, 7.926, 6.898], [0.479, 0.489, 10.079], [7.047, 4.298, 1.104], [4.629, 4.98, 3.384], [9.726, 9.034, 7.697], [0.835, 7.331, 9.229], [5.048, 6.699, 1.42], [2.928, 5.775, 9.633], [5.719, 9.382, 0.968], [5.414, 1.703, 10.098], [3.896, 5.433, 6.558], [8.491, 0.094, 1.929], [5.983, 6.067, 9.032], [10.097, 1.684, 4.44], [6.339, 9.692, 3.889], [0.815, 1.424, 7.091], [3.405, 7.895, 4.062]], "O": [[8.02, 9.881, 7.549], [10.229, 3.403, 4.068], [6.634, 3.033, 6.281], [2.105, 7.214, 0.198], [3.096, 6.249, 7.933], [5.682, 0.584, 7.172], [4.599, 6.117, 10.143], [4.062, 1.419, 5.134], [2.589, 1.186, 7.535], [2.522, 9.057, 5.371], [1.268, 1.108, 5.268], [7.081, 0.499, 4.968], [1.436, 9.59, 0.433], [4.098, 8.645, 1.009], [9.486, 6.24, 3.964], [1.214, 8.209, 7.771], [4.193, 2.009, 0.961], [6.453, 7.74, 1.185], [5.625, 5.315, 7.447], [6.678, 10.297, 2.2], [9.307, 6.195, 1.236], [9.416, 1.584, 6.129], [4.57, 9.376, 3.901], [9.421, 0.75, 3.183], [5.242, 4.925, 5.031], [3.498, 3.726, 6.611], [6.598, 8.016, 6.25], [2.317, 1.259, 2.766], [2.674, 4.113, 10.233], [0.682, 2.961, 8.014], [0.862, 5.583, 9.168], [9.428, 8.192, 6.149], [3.363, 3.894, 2.905], [2.236, 8.516, 2.777], [5.85, 0.001, 9.888], [4.871, 2.568, 8.723], [9.066, 0.942, 0.339], [0.156, 0.227, 8.327], [4.172, 6.656, 2.974], [6.74, 7.682, 8.971], [9.245, 3.5, 10.114], [1.295, 1.985, 0.163], [4.263, 8.631, 7.62], [7.398, 8.255, 3.847], [5.737, 5.044, 1.999], [3.329, 6.781, 5.522], [6.89, 2.609, 0.399], [8.786, 8.881, 1.211], [7.875, 1.986, 8.443], [7.721, 5.509, 5.858], [9.494, 7.892, 9.175], [8.206, 3.98, 2.354], [7.225, 5.46, 10.127], [0.852, 4.106, 1.611]], "Si": [[6.423, 4.621, 6.136], [8.296, 2.209, 9.937], [2.453, 8.569, 1.167]], "Ta": [[0.742, 3.755, 9.659], [8.266, 7.362, 0.319], [2.644, 2.782, 1.6], [6.068, 9.029, 7.69], [9.818, 4.707, 2.816], [7.562, 1.248, 6.617], [2.859, 0.315, 4.362], [4.127, 2.044, 7.093], [8.268, 7.232, 5.116]]}}, "run_times": ["a learned potential's quench at 7 K/ps in LAMMPS, 4 melts to a run, 4 runs (399 atoms): 3,192 to 3,708 s each on 4 vCPUs (AMD EPYC).", "a learned potential's quench of 6 small cells in LAMMPS (77 atoms): 175 s on 4 vCPUs (AMD EPYC).", "r²SCAN relaxation, 6 runs (77 to 83 atoms): 42 to 90 s each on 16 vCPUs (Intel Xeon).", "r²SCAN single point, 6 runs (77 to 83 atoms): 8 to 14 s each on 16 vCPUs (Intel Xeon).", "HSE06 single point, 6 runs (77 to 83 atoms): 16 to 31 s each on 16 vCPUs (Intel Xeon)."]}